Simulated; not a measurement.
{"material": "P3₁21 Te(10-10) on R-3m RbSmSe₂(10-14)", "family": "junctions of semiconductors and insulators", "design": {"substrate": "RbSmSe2", "film": "Te", "fit": 1}, "method": "One abrupt interface between two stoichiometric slabs in vacuum, at 0 K, with the film strained to the substrate. Indices are on the axes of each space group's standard setting. Each crystal was relaxed beforehand in r²SCAN+rVV10 in VASP. The learned potential PET-MAD ranked its faces and endings, and with D3 chose the arrangement, and but for magnetic metals and some other magnets set the film's thinning and inner displacements and each slab's far face, which DFT holds as they are. r²SCAN+rVV10 in our DFT code (PAW, 480 eV, dipole correction) relaxed up to 6 Å on each side of the interface, and the same atoms of each slab alone, for up to three pairs of endings. The values are those of the pair with the highest work of separation less the cost of its two cuts, which is the potential's less what the bare slabs gain in DFT. Band edges are those of the unstrained bulk crystals in HSE06, plus any spin–orbit shift from r²SCAN in VASP, lined up by the atoms' potentials in each slab's middle, and followed to the interface along any field there.", "check_against_measurements": {"summary": "The valence offsets were compared with published measurements on 103 pairs, whatever face was measured, and the conduction offsets on 40, many of them derived from measured gaps. They were 0.91 and 0.93 eV off (root mean square). Half of the valence offsets were within 0.38 eV, but 19 missed by over 1 eV, and the worst by 3.9 eV. Sorted afterwards, those with a face that is said to be made neutral by a partly filled plane, or with a warning of a field, did no better than predicting no change, and those with a gap of over 6 eV were about 1.2 eV off. The work and the dipole are unchecked. About a fifth of the library was added after this comparison: most of its magnets, ordered alloys and semimetals, every crystal of over 24 atoms, and those with Pr, Nd or a noble gas.", "properties": {"valence offset": {"bar": "missed, with a mean error in a change of 0.92 eV, against a bar of 0.35 and 1.76 for predicting no change", "least_change_taken_as_resolved": "0.95 eV"}, "conduction offset": {"bar": "missed, with a mean error in a change of 0.70 eV, against a bar of 0.35 and 1.42 for predicting no change", "least_change_taken_as_resolved": "0.95 eV"}}}, "known_limit": "Where our DFT code holds a lanthanide's 4f shell in the core, it uses pslibrary's PAW files with an added f projector. That projector was set by agreement with VASP, so a repeat in VASP isn't wholly independent.", "warnings": ["The 4f electrons of Sm are held in the core, as for a trivalent atom, by pslibrary's PAW files with an added f projector that was set by agreement with VASP.", "Nothing tests how far the two crystals would react in time, or whether this interface could be grown. Other faces, endings or oxygen contents can give very different values."], "substrate": {"formula": "RbSmSe2", "space_group": "R-3m", "lattice_lengths_A": [4.289, 4.289, 23.726], "face": "(10-14)", "cells_in_the_ending": 1, "outer_planes_before_relaxing": "RbSmSe, Se at 0.4 Å", "on_the_relaxed_bare_face": "each element's outermost atom lies at a depth of 0.0 Å for Rb, 0.0 Å for Se and 0.4 Å for Sm", "hse06_gap_eV": 2.51, "r2scan_rvv10_gap_without_spin_orbit_coupling_eV": 2.19, "spin_orbit_coupling_included": true, "bare_ionisation_energy_eV": 4.91, "bare_electron_affinity_eV": 2.39}, "film": {"formula": "Te", "space_group": "P3_121", "lattice_lengths_A": [4.467, 4.467, 5.95], "face": "(10-10)", "cells_in_the_ending": 1, "outer_planes_before_relaxing": "Te, Te at 1.0 Å, Te at 2.1 Å", "note": "The lattice lengths are the unstrained crystal's, and the bare levels the strained film's.", "hse06_gap_eV": 0.41, "r2scan_rvv10_gap_without_spin_orbit_coupling_eV": 0.34, "spin_orbit_coupling_included": true, "bare_ionisation_energy_eV": 4.73, "bare_electron_affinity_eV": 4.32}, "fit": "3 cells of Te(10-10) on 2 of RbSmSe₂(10-14), with [1-210] along [1-210], in 80.0 Å² and 102 atoms; the film is strained by +4.5% and −4.0% in the plane and −1.1% along its normal", "values": {"valence_offset_eV": 0.92, "conduction_offset_eV": -1.18, "work_of_separation_J_per_m2": 0.37, "shortest_distance_across_A": 3.01, "interface_dipole_eV": 0.74, "alignment": "straddling (type I), with the lower conduction edge in Te and the higher valence edge in Te"}, "standard_errors": {}, "definitions": {"valence_offset_eV": "The film's valence edge less the substrate's.", "conduction_offset_eV": "The film's conduction edge less the substrate's.", "work_of_separation_J_per_m2": "The energy to part the interface into two relaxed slabs, with the film still strained.", "shortest_distance_across_A": "The shortest distance between an atom of the substrate and one of the film.", "interface_dipole_eV": "How far joining raises the film's levels against the substrate's, from where a common vacuum level puts them."}, "search": ["the learned potential PET-MAD, with D3's dispersion, relaxed 32 placings, and has a work of separation of 0.42 J/m² for this one", "RbSmSe₂ ends, before relaxing and in one cell of its face, in RbSmSe, Se at 0.4 Å", "Te ends, before relaxing and in one cell of its face, in Te, Te at 1.0 Å, Te at 2.1 Å", "Te is chiral, and the search may have laid it in either hand", "the potential has no spin, and was given Y in place of Sm"], "other_endings": [], "bonding": "shortest distance across 3.01 Å (Te–Se, the film's atom first); contacts within 1.17 times their covalent radii and 0.7 Å of both atoms' shortest: Te–Se 1.2 per nm² at 3.01 Å, Te–Sm 2.5 per nm² at 3.37–3.81 Å, Te–Rb 5.0 per nm² at 3.54–4.10 Å", "structure": {"cell_A": [[4.289, 0.0, 0.0], [0.0, 18.663, 0.0], [0.0, 0.0, 53.76]], "symbols": "Se Rb Sm Se Se Rb Sm Se Se Rb Sm Se Se Rb Sm Se Se Rb Sm Se Se Rb Sm Se Se Rb Sm Se Se Rb Sm Se Se Rb Sm Se Se Rb Sm Se Se Rb Sm Se Se Rb Sm Se Te Te Te Te Te Te Te Te Te Te Te Te Te Te Te Te Te Te Te Te Te Te Te Te Te Te Te Te Te Te Te Te Te Te Te Te Te Te Te Te Te Te Te Te Te Te Te Te Te Te Te Te Te Te", "substrate_atoms": 48, "positions_from_the_learned_potential_A": [[0.0, 2.34, 6.96], [2.15, 8.87, 6.99], [2.14, 4.13, 7.43], [4.29, 6.13, 7.41], [2.14, 4.21, 10.18], [4.29, 1.47, 10.25], [4.29, 6.2, 10.28], [2.14, 8.13, 10.49], [4.29, 6.08, 13.17], [2.14, 3.42, 13.38], [2.14, 8.08, 13.38], [0.0, 0.76, 13.58], [2.14, 8.05, 16.32], [0.0, 5.39, 16.52], [0.0, 0.72, 16.52], [2.14, 2.73, 16.73], [0.01, 0.67, 19.39], [2.15, 7.34, 19.61], [2.16, 2.62, 19.62], [0.01, 4.58, 19.76], [2.17, 2.65, 22.45], [4.2, 18.56, 22.9], [0.03, 4.58, 22.57], [2.17, 6.42, 22.75], [0.0, 11.67, 6.96], [2.15, 18.2, 6.99], [2.14, 13.46, 7.43], [4.29, 15.46, 7.41], [2.14, 13.54, 10.18], [4.29, 10.8, 10.25], [4.29, 15.54, 10.28], [2.14, 17.46, 10.49], [4.29, 15.41, 13.17], [2.14, 12.75, 13.38], [2.14, 17.41, 13.38], [0.0, 10.09, 13.58], [2.14, 17.38, 16.32], [0.0, 14.72, 16.52], [0.0, 10.05, 16.52], [2.14, 12.06, 16.73], [0.0, 10.01, 19.4], [2.15, 16.64, 19.65], [2.14, 11.97, 19.64], [0.0, 13.93, 19.77], [2.14, 11.98, 22.47], [4.21, 9.35, 23.04], [0.01, 14.0, 22.59], [2.16, 15.83, 22.91], [3.71, 2.96, 46.8], [2.02, 5.03, 45.92], [3.73, 7.11, 44.85], [1.6, 3.06, 42.95], [4.19, 5.16, 41.98], [1.61, 7.23, 40.97], [3.76, 3.09, 39.14], [2.04, 5.16, 38.15], [3.76, 7.23, 37.15], [1.62, 3.09, 35.31], [4.19, 5.16, 34.33], [1.61, 7.23, 33.32], [3.76, 3.09, 31.48], [2.04, 5.16, 30.5], [3.71, 7.25, 29.5], [1.67, 3.25, 27.55], [0.02, 5.26, 26.33], [1.7, 7.49, 25.62], [3.71, 9.18, 46.8], [2.02, 11.25, 45.92], [3.73, 13.33, 44.85], [1.6, 9.28, 42.95], [4.19, 11.38, 41.98], [1.61, 13.45, 40.97], [3.76, 9.31, 39.14], [2.04, 11.38, 38.15], [3.76, 13.45, 37.15], [1.62, 9.31, 35.31], [4.19, 11.38, 34.33], [1.61, 13.45, 33.32], [3.76, 9.31, 31.48], [2.04, 11.38, 30.5], [3.75, 13.43, 29.52], [1.51, 9.37, 27.73], [4.13, 11.35, 26.56], [1.42, 13.51, 25.55], [3.71, 15.4, 46.8], [2.02, 17.47, 45.92], [3.73, 0.89, 44.85], [1.6, 15.5, 42.95], [4.19, 17.6, 41.98], [1.61, 1.01, 40.97], [3.76, 15.53, 39.14], [2.04, 17.6, 38.15], [3.76, 1.01, 37.15], [1.62, 15.53, 35.31], [4.19, 17.6, 34.33], [1.61, 1.01, 33.32], [3.76, 15.53, 31.48], [2.04, 17.6, 30.5], [3.74, 1.04, 29.52], [1.56, 15.55, 27.56], [4.11, 17.62, 26.67], [1.6, 1.02, 25.82]], "relaxed_positions_A": [[0.0, 2.34, 6.96], [2.15, 8.87, 6.99], [2.14, 4.13, 7.43], [4.29, 6.13, 7.41], [2.14, 4.21, 10.18], [4.29, 1.47, 10.25], [4.29, 6.2, 10.28], [2.14, 8.13, 10.49], [4.29, 6.08, 13.17], [2.14, 3.42, 13.38], [2.14, 8.08, 13.38], [0.0, 0.76, 13.58], [2.14, 8.05, 16.32], [0.0, 5.39, 16.52], [0.0, 0.72, 16.52], [2.14, 2.73, 16.73], [0.01, 0.66, 19.47], [2.14, 7.36, 19.61], [2.15, 2.64, 19.66], [0.01, 4.66, 19.82], [2.17, 2.68, 22.59], [4.2, 18.62, 22.9], [0.03, 4.63, 22.66], [2.18, 6.58, 22.81], [0.0, 11.67, 6.96], [2.15, 18.2, 6.99], [2.14, 13.46, 7.43], [4.29, 15.46, 7.41], [2.14, 13.54, 10.18], [4.29, 10.8, 10.25], [4.29, 15.54, 10.28], [2.14, 17.46, 10.49], [4.29, 15.41, 13.17], [2.14, 12.75, 13.38], [2.14, 17.41, 13.38], [0.0, 10.09, 13.58], [2.14, 17.38, 16.32], [0.0, 14.72, 16.52], [0.0, 10.05, 16.52], [2.14, 12.06, 16.73], [-0.01, 10.0, 19.48], [2.14, 16.67, 19.67], [2.13, 11.98, 19.67], [-0.01, 14.0, 19.82], [2.13, 12.01, 22.6], [4.25, 9.41, 23.04], [-0.03, 14.08, 22.67], [2.12, 15.95, 23.01], [3.69, 3.02, 46.81], [2.01, 5.09, 45.94], [3.72, 7.16, 44.87], [1.59, 3.11, 42.96], [4.17, 5.21, 42.0], [1.6, 7.28, 40.99], [3.75, 3.14, 39.15], [2.03, 5.21, 38.17], [3.74, 7.28, 37.16], [1.61, 3.14, 35.33], [4.17, 5.21, 34.34], [1.6, 7.28, 33.34], [3.75, 3.14, 31.5], [2.03, 5.21, 30.52], [3.74, 7.31, 29.52], [1.64, 3.19, 27.62], [-0.06, 5.21, 26.43], [1.63, 7.38, 25.66], [3.69, 9.24, 46.81], [2.01, 11.31, 45.94], [3.72, 13.39, 44.87], [1.59, 9.34, 42.96], [4.17, 11.43, 42.0], [1.6, 13.5, 40.99], [3.75, 9.36, 39.15], [2.03, 11.43, 38.17], [3.74, 13.5, 37.16], [1.61, 9.36, 35.33], [4.17, 11.43, 34.34], [1.6, 13.5, 33.34], [3.75, 9.36, 31.5], [2.03, 11.43, 30.52], [3.75, 13.5, 29.52], [1.61, 9.36, 27.77], [4.2, 11.35, 26.66], [1.51, 13.51, 25.61], [3.69, 15.46, 46.81], [2.01, 17.53, 45.94], [3.72, 0.94, 44.87], [1.59, 15.56, 42.96], [4.17, 17.65, 42.0], [1.6, 1.06, 40.99], [3.75, 15.58, 39.15], [2.03, 17.65, 38.17], [3.74, 1.06, 37.16], [1.61, 15.58, 35.33], [4.17, 17.65, 34.34], [1.6, 1.06, 33.34], [3.75, 15.58, 31.5], [2.03, 17.65, 30.52], [3.73, 1.08, 29.53], [1.57, 15.54, 27.62], [4.11, 17.61, 26.75], [1.56, 1.03, 25.84]], "largest_force_eV_per_A": 0.066}, "run_times": ["structure search with the learned potential PET-MAD and D3 (102 atoms): 166 s on 16 vCPUs (AMD EPYC).", "r²SCAN+rVV10 potentials and edges of a bulk crystal in our DFT code, 2 runs (3 to 4 atoms): 4 to 5 s each on 16 vCPUs (AMD EPYC).", "HSE06 band edges of a bulk crystal in our DFT code (4 atoms): 21 s on 16 vCPUs (AMD EPYC).", "HSE06 band edges of a bulk crystal in our DFT code (3 atoms): 7 s on 16 vCPUs (AMD EPYC).", "r²SCAN+rVV10 relaxation of a slab in our DFT code, 3 runs (48 to 102 atoms): 90 to 847 s each on 16 vCPUs (Intel Xeon).", "r²SCAN+rVV10 single point of a slab in our DFT code, 3 runs (48 to 102 atoms): 64 to 303 s each on 16 vCPUs (AMD EPYC, Intel Xeon)."]}